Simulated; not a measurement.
{"formula": "La2IrGe3", "space_group": "Pmm2", "property": "orbital make-up of the electronic states", "method": {"name": "r²SCAN, with Löwdin's projections of the states", "program": "our DFT code", "known_error": "In our tests on 61 crystals, our DFT code and VASP agreed within 0.05 eV on a centre and 1 point on a share nine times in ten, but another choice of orbitals often changes a share by 10 to 60% of itself, and typically moves a centre by 0.1 eV, or by 0.3 for an early metal's d and 0.7 for a metal's p."}, "notes": ["Our DFT code projects the states on free atoms' orbitals, made orthogonal by Löwdin's method, and our own script averages over energy, so counts and shares are approximate.", "A shell's centre is the mean energy of the middle 80% of its filled states, over all its element's atoms, and its marks are the means around their 10% and 90% points. Its count includes its share of the bonds, so a formally empty shell has one too.", "Energies are from the Fermi level, and states are counted down to −12 eV, or −17 for La 5d, Ge 4s and Ge 4p. A shell may have gaps between its marks, so its centre is a mean and needn't be a level. Weight in a distant band can pull a mark far out, and the centre too.", "Densities of states are of both spins, and are converged to about 5%, except beside narrow peaks and in dips. Those at the Fermi level are averaged over about 0.1 eV, so beside a steep edge they take in its tail.", "The rest of the states lies in shells that aren't named, such as most elements' outer s, or in no orbital, as between the atoms. Most metals' empty p shells aren't projected on, so their neighbours' counts and shares take in part of that weight.", "The d shell of La is wide enough to take in part of the neighbours' states, so its weight in the filled states and at the Fermi level can be too high.", "The f shell of La is empty in the free atom, so its count is mixed in from other states, and its weight in the filled states and at the Fermi level depends much on the projection.", "These states are calculated without spin–orbit coupling, which would split Ir 5d."], "structure": {"cell": {"a": 4.327, "b": 4.385, "c": 7.332}, "sites": [["La", "1a", 0, 0, 0], ["La", "1b", 0, 0.5, 0.484], ["Ir", "1c", 0.5, 0, 0.3071], ["Ge", "1c", 0.5, 0, 0.6409], ["Ge", "1d", 0.5, 0.5, 0.1618], ["Ge", "1d", 0.5, 0.5, 0.819]], "relaxed_in": "r²SCAN", "starting_structure": "a guess, made by putting other elements into a known structure and scaling its cell"}, "values": {"filled_shells": {"La 5d": {"electrons_per_atom": 2.0, "centre_eV": -2.48, "lower_mark_eV": -7.8, "upper_mark_eV": -0.4}, "La 4f": {"electrons_per_atom": 0.2, "centre_eV": -1.66, "lower_mark_eV": -4.8, "upper_mark_eV": -0.2}, "Ir 5d": {"electrons_per_atom": 8.1, "centre_eV": -2.57, "lower_mark_eV": -4.3, "upper_mark_eV": -1.0}, "Ge 4s": {"electrons_per_atom": 1.3, "centre_eV": -8.85, "lower_mark_eV": -10.8, "upper_mark_eV": -4.0}, "Ge 4p": {"electrons_per_atom": 2.8, "centre_eV": -3.02, "lower_mark_eV": -6.8, "upper_mark_eV": -0.7}}, "states_at_the_fermi_level_per_eV_per_atom": 0.5, "mean_states_per_eV_per_atom_in_ranges_from_the_fermi_level": {"−1.5 to 0 eV": 0.6, "−0.3 to 0 eV": 0.54, "0 to 0.3 eV": 0.39, "0 to 1.5 eV": 0.47}, "shares_at_the_fermi_level_percent": {"La 5d": 35, "Ge 4p": 31, "Ir 5d": 20, "La 4f": 6, "Ge 4s": 3, "the rest": 5}, "states_at_the_fermi_level_per_eV_per_atom_of_its_element": {"La 5d": 0.52, "La 4f": 0.089, "Ir 5d": 0.61, "Ge 4s": 0.028, "Ge 4p": 0.31}}, "ground_state": {"method": "r²SCAN", "program": "our DFT code", "energy_above_hull_meV_per_atom": 44, "magnetic_order": "none"}, "notes_on_the_results": {"notes": ["Within 1.5 eV of the Fermi level the density of states, per eV and atom and averaged over about 0.1 eV, is highest (0.67) at −1.20 eV. Within 1.5 eV of the Fermi level it is lowest (0.35) at +0.20 eV.", "The remaining notes are on the crystal's structure and ground state.", "The crystal lies 44 meV per atom above another structure of this formula, one built by analogy with a form of La₂RhSi₃, in space group P6/mmm."]}, "run_times": {"this_property": ["Our DFT code, r²SCAN single point with density of states (6 atoms, 320 k-points, 2,025-point k-mesh for the density of states): 49 s on 16 vCPUs (Intel Xeon)."]}}